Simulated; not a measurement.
{"formula": "Ag6InO8(NO3)", "space_group": "Fmm2", "property": "plasma frequency and Fermi velocity", "method": {"name": "r²SCAN", "program": "The DFT code and BoltzTraP2 26.3.1", "known_error": "In our tests on 28 metals, its plasma frequencies missed the measured ones by 13% in the median and were mostly too high, most of all in the magnets Fe and FeSn, at 1.7 and 2.6 times the measured."}, "notes": ["BoltzTraP2 interpolated the bands from 1810 irreducible k-points. The sums over the Fermi surface are at 300 K, without spin–orbit coupling. The plasma frequency is Drude's, unscreened. All electrons are taken to have one mean free path λ, which isn't calculated. Correlations that make electrons heavier are left out.", "These are the figures of the magnetic order that is given, and can change much with that order.", "The remaining notes are on the crystal's structure and ground state.", "Without a U, r²SCAN can turn an insulating oxide or halide with moments into a metal.", "r²SCAN can give a metal moments that are too large, or that the real one lacks, and can choose the wrong order."], "values": {"plasma_frequency_eV": 1.5, "rms_fermi_velocity_1e5_m_per_s": 1.81, "resistivity_times_mean_free_path_1e-16_ohm_m2": 43.0, "lowest_plasma_frequency_eV": 1.35, "highest_plasma_frequency_eV": 1.68, "resistivity_times_mean_free_path_along_best_axis_1e-16_ohm_m2": 37.1, "resistivity_times_mean_free_path_along_worst_axis_1e-16_ohm_m2": 48.7}, "structure": {"cell": {"a": 9.546, "b": 10.032, "c": 10.116}, "sites": [["Ag", "8b", 0.25, 0.25, 0], ["Ag", "8c", 0, 0.2459, 0.2449], ["Ag", "8d", 0.2463, 0, 0.7521], ["In", "4a", 0, 0, 0.4985], ["N", "4a", 0, 0, 0.0165], ["O", "4a", 0, 0, 0.1407], ["O", "8c", 0, 0.1084, 0.9559], ["O", "16e", 0.1406, 0.1344, 0.6333], ["O", "16e", 0.1421, 0.1345, 0.3661]], "relaxed_in": "r²SCAN", "starting_structure": "a guess, made by putting other elements into another crystal's structure, and relaxing or resizing it with learned potentials"}, "ground_state": {"method": "r²SCAN", "program": "dft", "energy_above_hull_meV_per_atom": 0, "magnetic_order": "antiferromagnetic"}, "notes_on_the_results": {"notes": ["The plasma frequency is 1.68 eV along a, 1.45 along b and 1.35 along c, with a root mean square of 1.50. On their own k-mesh, these sums have 0.33 states per eV and atom at the Fermi level.", "The resistivity times λ is 37.1 × 10⁻¹⁶ Ω m² along a, 44.9 along b and 48.7 along c, with a harmonic mean of 43.0."]}, "run_times": {"this_property": ["r²SCAN single point with band energies, 11 runs (19 atoms, 7×7×7 k-mesh, spin-polarised): from 69 s (bands at 100 k-points) to 2.8 min (bands at 453 k-points) on 16 vCPUs (AMD EPYC), summing to 22 min.", "BoltzTraP2, band interpolation and Boltzmann transport, 4 runs (19 atoms, 10 bands): from 4 s (100 irreducible k-points) to 15 s (1,810 irreducible k-points) on 4 vCPUs (Intel Xeon), summing to 27 s.", "Together these used 5.8 vCPU-hours."]}}